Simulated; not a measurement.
{"material": "Pnma SrTa₂O₆(100) on Pnma YScO₃(001)", "family": "junctions of semiconductors and insulators", "design": {"substrate": "YScO3", "film": "SrTa2O6", "fit": 1}, "method": "One abrupt interface between two stoichiometric slabs in vacuum, at 0 K, with the film strained to the substrate. Indices are on the axes of each space group's standard setting. Each crystal was relaxed beforehand in r²SCAN+rVV10 in VASP. The learned potential PET-MAD ranked its faces and endings, and with D3 chose the arrangement, and but for magnetic metals and some other magnets set the film's thinning and inner displacements and each slab's far face, which DFT holds as they are. r²SCAN+rVV10 in our DFT code (PAW, 480 eV, dipole correction) relaxed up to 6 Å on each side of the interface, and the same atoms of each slab alone, for up to three pairs of endings. The values are those of the pair with the highest work of separation less the cost of its two cuts, which is the potential's less what the bare slabs gain in DFT. Band edges are those of the unstrained bulk crystals in HSE06, plus any spin–orbit shift from r²SCAN in VASP, lined up by the atoms' potentials in each slab's middle, and followed to the interface along any field there.", "check_against_measurements": {"summary": "The valence offsets were compared with published measurements on 103 pairs, whatever face was measured, and the conduction offsets on 40, many of them derived from measured gaps. They were 0.91 and 0.93 eV off (root mean square). Half of the valence offsets were within 0.38 eV, but 19 missed by over 1 eV, and the worst by 3.9 eV. Sorted afterwards, those with a face that is said to be made neutral by a partly filled plane, or with a warning of a field, did no better than predicting no change, and those with a gap of over 6 eV were about 1.2 eV off. The work and the dipole are unchecked. About a fifth of the library was added after this comparison: most of its magnets, ordered alloys and semimetals, every crystal of over 24 atoms, and those with Pr, Nd or a noble gas.", "properties": {"valence offset": {"bar": "missed, with a mean error in a change of 0.92 eV, against a bar of 0.35 and 1.76 for predicting no change", "least_change_taken_as_resolved": "0.95 eV"}, "conduction offset": {"bar": "missed, with a mean error in a change of 0.70 eV, against a bar of 0.35 and 1.42 for predicting no change", "least_change_taken_as_resolved": "0.95 eV"}}}, "warnings": ["Only those faces of SrTa₂O₆ that have small cells were tried, so it may have one of lower energy.", "Nothing tests how far the two crystals would react in time, or whether this interface could be grown. Other faces, endings or oxygen contents can give very different values."], "substrate": {"formula": "YScO3", "space_group": "Pnma", "lattice_lengths_A": [5.715, 7.888, 5.417], "face": "(001)", "cells_in_the_ending": 1, "outer_planes_before_relaxing": "O₂, O at 0.3 Å, Y₂Sc₂ at 1.0 Å, O at 1.7 Å", "on_the_relaxed_bare_face": "each element's outermost atom lies at a depth of 0.0 Å for O, 0.7 Å for Y and 0.8 Å for Sc", "hse06_gap_eV": 6.3, "r2scan_rvv10_gap_without_spin_orbit_coupling_eV": 5.03, "spin_orbit_coupling_included": true, "bare_ionisation_energy_eV": 6.73, "bare_electron_affinity_eV": 0.42}, "film": {"formula": "SrTa2O6", "space_group": "Pnma", "lattice_lengths_A": [11.004, 7.622, 5.608], "face": "(100)", "cells_in_the_ending": 1, "outer_planes_before_relaxing": "SrO₂, Ta₂O₂ at 1.3 Å, O₂ at 2.1 Å, O₂ at 2.9 Å", "on_the_relaxed_bare_face": "each element's outermost atom lies at a depth of 0.0 Å for O, 0.5 Å for Sr and 1.6 Å for Ta", "note": "The lattice lengths are the unstrained crystal's, and the bare levels the strained film's.", "hse06_gap_eV": 4.8, "r2scan_rvv10_gap_without_spin_orbit_coupling_eV": 3.81, "spin_orbit_coupling_included": true, "bare_ionisation_energy_eV": 8.11, "bare_electron_affinity_eV": 3.3}, "fit": "1 cell of SrTa₂O₆(100) on 1 of YScO₃(001), with [001] along [100], in 45.1 Å² and 142 atoms; the film is strained by +3.5% and +1.9% in the plane and −1.6% along its normal", "values": {"valence_offset_eV": -0.75, "conduction_offset_eV": -2.25, "work_of_separation_J_per_m2": 2.67, "shortest_distance_across_A": 2.05, "interface_dipole_eV": 0.63, "alignment": "staggered (type II), with the lower conduction edge in SrTa₂O₆ and the higher valence edge in YScO₃"}, "standard_errors": {}, "definitions": {"valence_offset_eV": "The film's valence edge less the substrate's.", "conduction_offset_eV": "The film's conduction edge less the substrate's.", "work_of_separation_J_per_m2": "The energy to part the interface into two relaxed slabs, with the film still strained.", "shortest_distance_across_A": "The shortest distance between an atom of the substrate and one of the film.", "interface_dipole_eV": "How far joining raises the film's levels against the substrate's, from where a common vacuum level puts them."}, "search": ["the learned potential PET-MAD, with D3's dispersion, relaxed 32 placings, and has a work of separation of 2.74 J/m² for this one", "YScO₃ ends, before relaxing and in one cell of its face, in O₂, O at 0.3 Å, Y₂Sc₂ at 1.0 Å, O at 1.7 Å", "SrTa₂O₆ ends, before relaxing and in one cell of its face, in SrO₂, Ta₂O₂ at 1.3 Å, O₂ at 2.1 Å, O₂ at 2.9 Å"], "other_endings": [], "bonding": "shortest distance across 2.05 Å (Ta–O, the film's atom first); contacts within 1.17 times their covalent radii and 0.7 Å of both atoms' shortest: Ta–O 4.4 per nm² at 2.05–2.06 Å, O–Sc 4.4 per nm² at 2.10–2.11 Å, O–Y 6.7 per nm² at 2.36–2.48 Å, Sr–O 4.4 per nm² at 2.64–2.66 Å", "structure": {"cell_A": [[5.715, 0.0, 0.0], [0.0, 7.888, 0.0], [0.0, 0.0, 53.76]], "symbols": "O O O Y Sc Sc Y O O O O O O Y Sc Sc Y O O O O O O Y Sc Sc Y O O O O O O Y Sc Sc Y O O O O O O Y Sc Sc Y O O O O O O Y Sc Sc Y O O O O O O Y Sc Sc Y O O O O O Sr O Ta Ta O O O O O O Ta Ta O Sr O O O O Sr O Ta Ta O O O O O O Ta Ta O Sr O O O O Sr O Ta Ta O O O O O O Ta Ta O Sr O O O O Sr O Ta Ta O O O O O O Ta Ta O Sr O O", "substrate_atoms": 70, "positions_from_the_learned_potential_A": [[2.09, 3.76, 6.99], [2.09, 0.18, 6.99], [0.33, 5.92, 7.26], [3.08, 1.97, 7.73], [0.22, 7.85, 7.78], [0.22, 3.98, 7.77], [2.61, 5.92, 7.76], [5.35, 1.97, 8.02], [4.06, 4.49, 8.85], [4.07, 7.34, 8.85], [1.08, 4.36, 9.54], [1.09, 7.46, 9.54], [2.53, 1.97, 9.8], [5.36, 5.91, 10.31], [2.9, 7.87, 10.48], [2.9, 3.96, 10.48], [0.38, 1.97, 10.59], [3.2, 5.92, 11.18], [4.61, 3.38, 11.52], [4.61, 0.57, 11.52], [1.76, 3.41, 12.15], [1.76, 0.53, 12.15], [0.33, 5.92, 12.48], [3.22, 1.97, 13.08], [0.0, 0.0, 13.18], [0.0, 3.94, 13.18], [2.49, 5.92, 13.28], [5.39, 1.97, 13.88], [3.96, 4.48, 14.2], [3.96, 7.36, 14.2], [1.1, 4.48, 14.86], [1.1, 7.36, 14.86], [2.53, 1.97, 15.18], [5.35, 5.92, 15.78], [2.86, 0.0, 15.89], [2.86, 3.94, 15.89], [0.36, 1.97, 15.99], [3.18, 5.92, 16.59], [4.61, 3.41, 16.91], [4.61, 0.53, 16.91], [1.76, 3.41, 17.57], [1.76, 0.53, 17.57], [0.33, 5.92, 17.89], [3.22, 1.97, 18.49], [0.0, 0.0, 18.6], [0.0, 3.94, 18.6], [2.49, 5.92, 18.7], [5.39, 1.97, 19.3], [3.96, 4.48, 19.62], [3.96, 7.36, 19.62], [1.11, 4.49, 20.27], [1.1, 7.34, 20.26], [2.53, 1.98, 20.6], [5.35, 5.91, 21.24], [2.85, 0.0, 21.28], [2.86, 3.94, 21.28], [0.35, 1.98, 21.42], [3.16, 5.92, 22.0], [4.64, 3.51, 22.27], [4.62, 0.47, 22.28], [1.77, 3.42, 22.96], [1.76, 0.53, 22.95], [0.3, 5.92, 23.42], [3.22, 1.96, 23.91], [0.01, 0.08, 23.99], [0.01, 3.87, 24.0], [2.51, 5.91, 24.08], [5.38, 1.98, 24.42], [3.89, 4.32, 25.06], [3.87, 7.53, 25.05], [3.04, 3.85, 46.77], [3.04, 0.23, 46.77], [4.58, 2.03, 46.27], [1.84, 5.99, 45.28], [2.18, 4.11, 45.22], [2.18, 0.08, 45.21], [2.41, 2.02, 44.88], [0.24, 0.34, 44.89], [0.26, 3.7, 44.9], [3.37, 7.56, 43.75], [3.39, 4.37, 43.76], [5.59, 5.94, 43.13], [5.18, 3.84, 43.14], [5.21, 7.78, 43.15], [4.76, 2.01, 43.04], [2.38, 5.94, 41.93], [0.98, 3.76, 41.89], [0.97, 0.25, 41.89], [4.22, 4.18, 41.32], [4.22, 7.71, 41.32], [2.81, 2.0, 41.21], [0.45, 5.94, 40.16], [5.7, 3.99, 40.05], [5.7, 0.01, 40.05], [5.38, 2.0, 40.0], [1.82, 0.35, 39.32], [1.82, 3.64, 39.32], [4.68, 7.59, 38.45], [4.68, 4.3, 38.46], [2.53, 5.94, 37.77], [2.84, 3.95, 37.73], [2.84, 0.05, 37.73], [3.31, 2.0, 37.61], [5.67, 5.95, 36.57], [1.36, 3.77, 36.46], [1.36, 0.23, 36.46], [3.84, 4.18, 35.9], [3.84, 7.71, 35.9], [5.25, 2.0, 35.79], [1.9, 5.94, 34.74], [2.36, 3.99, 34.63], [2.36, 0.01, 34.63], [2.68, 2.0, 34.59], [0.52, 0.36, 33.9], [0.52, 3.64, 33.9], [3.38, 7.59, 33.04], [3.38, 4.3, 33.04], [5.53, 5.94, 32.35], [5.21, 3.96, 32.31], [5.22, 0.05, 32.31], [4.75, 2.0, 32.2], [2.39, 5.95, 31.15], [0.98, 3.77, 31.04], [0.98, 0.23, 31.04], [4.19, 4.19, 30.5], [4.2, 7.7, 30.49], [2.8, 2.0, 30.36], [0.3, 5.93, 29.11], [5.67, 3.99, 29.24], [5.66, 0.13, 29.23], [5.43, 2.01, 29.36], [1.74, 0.36, 28.37], [1.74, 3.62, 28.36], [4.54, 0.07, 27.69], [4.53, 3.91, 27.72], [2.86, 5.94, 27.05], [2.76, 3.89, 26.74], [2.75, 7.87, 26.75], [2.8, 1.98, 26.22], [5.39, 5.93, 26.55], [1.31, 4.39, 25.59], [1.29, 7.47, 25.57]], "relaxed_positions_A": [[2.09, 3.76, 6.99], [2.09, 0.18, 6.99], [0.33, 5.92, 7.26], [3.08, 1.97, 7.73], [0.22, 7.85, 7.78], [0.22, 3.98, 7.77], [2.61, 5.92, 7.76], [5.35, 1.97, 8.02], [4.06, 4.49, 8.85], [4.07, 7.34, 8.85], [1.08, 4.36, 9.54], [1.09, 7.46, 9.54], [2.53, 1.97, 9.8], [5.36, 5.91, 10.31], [2.9, 7.87, 10.48], [2.9, 3.96, 10.48], [0.38, 1.97, 10.59], [3.2, 5.92, 11.18], [4.61, 3.38, 11.52], [4.61, 0.57, 11.52], [1.76, 3.41, 12.15], [1.76, 0.53, 12.15], [0.33, 5.92, 12.48], [3.22, 1.97, 13.08], [0.0, 0.0, 13.18], [0.0, 3.94, 13.18], [2.49, 5.92, 13.28], [5.39, 1.97, 13.88], [3.96, 4.48, 14.2], [3.96, 7.36, 14.2], [1.1, 4.48, 14.86], [1.1, 7.36, 14.86], [2.53, 1.97, 15.18], [5.35, 5.92, 15.78], [2.86, 0.0, 15.89], [2.86, 3.94, 15.89], [0.36, 1.97, 15.99], [3.18, 5.92, 16.59], [4.61, 3.41, 16.91], [4.61, 0.53, 16.91], [1.76, 3.41, 17.57], [1.76, 0.53, 17.57], [0.33, 5.92, 17.89], [3.22, 1.97, 18.49], [0.0, 0.0, 18.6], [0.0, 3.94, 18.6], [2.49, 5.92, 18.7], [5.39, 1.97, 19.3], [3.96, 4.48, 19.62], [3.96, 7.36, 19.62], [1.1, 4.48, 20.28], [1.1, 7.35, 20.27], [2.53, 1.97, 20.6], [5.35, 5.91, 21.25], [2.86, 0.0, 21.28], [2.86, 3.95, 21.28], [0.36, 1.98, 21.41], [3.16, 5.92, 22.0], [4.64, 3.49, 22.28], [4.62, 0.48, 22.29], [1.77, 3.43, 22.97], [1.77, 0.52, 22.96], [0.29, 5.92, 23.42], [3.24, 1.96, 23.91], [0.02, 0.09, 24.0], [0.02, 3.87, 24.0], [2.5, 5.93, 24.08], [5.38, 1.98, 24.45], [3.88, 4.33, 25.06], [3.87, 7.54, 25.06], [3.06, 3.84, 46.77], [3.05, 0.23, 46.78], [4.59, 2.03, 46.28], [1.85, 5.99, 45.29], [2.19, 4.11, 45.23], [2.2, 0.07, 45.21], [2.43, 2.02, 44.89], [0.25, 0.33, 44.9], [0.28, 3.69, 44.91], [3.38, 7.56, 43.76], [3.4, 4.36, 43.77], [5.61, 5.94, 43.14], [5.19, 3.83, 43.14], [5.22, 7.78, 43.16], [4.77, 2.0, 43.04], [2.4, 5.94, 41.94], [0.99, 3.75, 41.9], [0.98, 0.24, 41.9], [4.23, 4.17, 41.32], [4.23, 7.71, 41.33], [2.83, 2.0, 41.21], [0.46, 5.94, 40.17], [5.71, 3.99, 40.06], [5.71, 0.01, 40.05], [5.4, 1.99, 40.01], [1.83, 0.35, 39.33], [1.84, 3.64, 39.33], [4.69, 7.58, 38.46], [4.69, 4.29, 38.46], [2.54, 5.94, 37.78], [2.86, 3.95, 37.74], [2.86, 0.04, 37.73], [3.32, 1.99, 37.62], [5.68, 5.94, 36.57], [1.37, 3.76, 36.46], [1.37, 0.23, 36.46], [3.85, 4.17, 35.91], [3.85, 7.7, 35.91], [5.26, 2.0, 35.8], [1.91, 5.94, 34.75], [2.37, 3.99, 34.64], [2.37, 0.01, 34.64], [2.69, 2.0, 34.59], [0.53, 0.35, 33.91], [0.53, 3.64, 33.91], [3.39, 7.58, 33.05], [3.39, 4.3, 33.05], [5.54, 5.94, 32.36], [5.23, 3.95, 32.32], [5.23, 0.04, 32.32], [4.76, 2.0, 32.21], [2.4, 5.94, 31.16], [0.99, 3.76, 31.05], [1.0, 0.23, 31.05], [4.22, 4.19, 30.52], [4.22, 7.69, 30.52], [2.82, 1.99, 30.36], [0.3, 5.95, 29.1], [5.67, 3.87, 29.23], [5.69, 0.02, 29.22], [5.42, 1.99, 29.36], [1.76, 0.38, 28.38], [1.75, 3.63, 28.37], [4.55, 0.07, 27.71], [4.53, 3.93, 27.71], [2.86, 5.95, 27.07], [2.76, 3.9, 26.73], [2.75, 7.88, 26.76], [2.79, 1.99, 26.23], [5.38, 5.92, 26.54], [1.31, 4.4, 25.59], [1.29, 7.48, 25.59]], "largest_force_eV_per_A": 0.064}, "notes_on_the_results": {"warnings": ["In the slab of SrTa₂O₆, the elements' potentials have shifted from the bulk's by amounts that differ by 0.45 eV, and their mean places its edges."]}, "run_times": ["structure search with the learned potential PET-MAD and D3 (142 atoms): 353 s on 16 vCPUs (AMD EPYC).", "r²SCAN+rVV10 potentials and edges of a bulk crystal in our DFT code, 2 runs (20 to 36 atoms): 10 to 13 s each on 16 vCPUs (AMD EPYC).", "HSE06 band edges of a bulk crystal in our DFT code, 2 runs (20 to 36 atoms): 14 to 20 s each on 60 vCPUs (AMD EPYC).", "r²SCAN+rVV10 relaxation of a slab in our DFT code, 3 runs (70 to 142 atoms): 66 to 267 s each on 16 vCPUs (AMD EPYC, Intel Xeon).", "r²SCAN+rVV10 single point of a slab in our DFT code, 3 runs (70 to 142 atoms): 47 to 272 s each on 16 vCPUs (AMD EPYC, Intel Xeon)."]}